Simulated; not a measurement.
{"property": "structure and energy of a dislocation's core", "host": "Si", "host_structure": "diamond-cubic", "dislocation": "30° Shockley partial", "burgers_vector": "1/6⟨112⟩, 2.22 Å long", "line": "⟨110⟩", "glide_plane": "{111}", "form": "glide set, with its core atoms paired along the line", "series": "The 30° Shockley partial by host and by form, and the dislocations of Si.", "cell": "A periodic cell of 288 atoms, 7.7 Å long along the line, has two straight dislocations of opposite sign, joined by a ribbon of intrinsic stacking fault. Each lies 18 Å from the nearest other, and the cell was strained to cancel its mean stress, except along the line.", "method": "Plane-wave PAW DFT, at 0 K, with no vibrations or spin–orbit coupling. Every run has a cutoff of 330 eV (the middle of its fade, and below the program's default for many elements) and Gaussian smearing of 0.01 eV. r²SCAN relaxed the structures, at its own lattice. The values in HSE06 and a dielectric-dependent r²SCAN hybrid (8.5% exact exchange, which is 1/ε∞ in r²SCAN) are single points on those. Each supercell's energy follows the DFT code's search for lower electronic states, magnetic ones included. Forces are under 0.005 eV/Å on a 1×1×2 k-mesh that is shifted by a quarter step. The final energies and bands are on Γ-centred meshes, of 1×1×6 in r²SCAN, and 1×1×4 in HSE06 and the dielectric-dependent r²SCAN hybrid.", "search": "Classical potentials, fitted to other crystals of this sort or to this one, relaxed 693 starts from elasticity, some after heating. DFT relaxed 3 of their low or well-known forms. The learned potential PET-MAD then relaxed 320 random leaps from the lowest, and DFT relaxed 1 of its other forms. Only neutral cells of this period were tried.", "definition": "Energies are for each Å of one dislocation, as the mean of the two. The excess is over the same atoms in the perfect crystal, and depends on this cell. The core's energy is that less the array's anisotropic elastic energy and the fault's, such that a lone dipole of width d along x has 2 E_core + 2 K ln(d/b) + γd. So it depends on the choice of b as the core's radius. The excess volume is the cell's over the crystal's for the same atoms, at the crystal's length along the line. Forms are compared by the core's energy, with r²SCAN's elastic and fault energies in every method.", "known_errors": "This kind of calculation missed its check against measurements. Only 4 of 11 HSE06 level depths were within a factor of 1.5 (median error 61%), and those of partials in CdTe, ZnSe and GaN, which charge each other in these cells, were 680–850% too deep. r²SCAN matched 9 of 11 imaged forms, no better than guessing, missing AlN's edge and GaN's mixed core. Two spacings in CdTe were 1% and 11% too wide. Energies and bond lengths are unchecked. For the lowest forms of 12 partials and Lomer dislocations, a cell with 1.8 times the atoms changed the core's energy by 0.005 eV/Å (2%) on average, and the array's HSE06 gap by 0.05 eV (5%). Split and metallic cores can change several times as much. In 19 random cases, twice as many leaps from another seed found a lower form twice, by up to 0.015 eV/Å (4%), and once missed the first search's, by 0.07 eV/Å (12%). In 58 tests of r²SCAN, PBEsol and RPBE on small cells, these settings gave forces within 0.5% of those at 600 eV with the default cores.", "excess_energy_eV_per_ang": {"r²SCAN": 0.423, "HSE06": 0.422, "dielectric-dependent r²SCAN hybrid": 0.435}, "agreement": "They span 0.013 eV/Å, or 3% of their mean size.", "in_r²SCAN": {"core_energy_eV_per_ang": 0.091, "elastic_energy_eV_per_ang": 0.302, "prefactor_K_eV_per_ang": 0.174, "fault_energy_mJ_per_m2": 54, "excess_volume_ang3_per_ang": 1.1, "crystal": {"lattice_ang": {"a": 5.444}, "stiffness_GPa": {"C11": 167, "C12": 61, "C44": 81}}}, "forms": {"energy_over_r²SCAN's_lowest_form_eV_per_ang": {"glide set, with its core atoms paired along the line": {"r²SCAN": 0.0, "HSE06": 0.0, "dielectric-dependent r²SCAN hybrid": 0.0}, "another bonding, which relaxed from the start 'shuffle set, without the glide set's core column'": {"r²SCAN": 0.484, "HSE06": 0.511, "dielectric-dependent r²SCAN hybrid": 0.499}}, "agreement": "No method puts another form more than 0.005 eV/Å below r²SCAN's lowest.", "starts_that_gave_no_form_of_their_own": {"glide set, unreconstructed": "It became like the form: glide set, with its core atoms paired along the line."}}, "Kohn_Sham_levels": {"about": "In eV above the perfect crystal's valence edge, as the potential at the atoms farthest from the cores places it, and at the mesh's k-points. Each lowest_empty_level includes any fall that r²SCAN finds on a mesh with 3×3 points across the line, which catches valleys away from Γ. They include the shifts from the array's strain and its fault. Where has_gap is false, bands overlap or are partly filled. bands has up to four filled and four empty ones that reach into the gap (in a magnetic cell each is one spin's), each as its lowest and highest level, its filling, and at its end nearest mid-gap its shares within 2.3 bonds of each core (where an even spread gives 0.11).", "r²SCAN": {"crystal's_gap": 0.77, "highest_filled_level": 0.14, "lowest_empty_level": 0.73, "has_gap": true}, "HSE06": {"crystal's_gap": 1.15, "highest_filled_level": 0.16, "lowest_empty_level": 1.11, "has_gap": true, "bands": [[-0.27, 0.05, 1.0, 0.11, 0.11], [-0.27, 0.16, 1.0, 0.12, 0.12]]}, "dielectric-dependent r²SCAN hybrid": {"crystal's_gap": 1.14, "highest_filled_level": 0.15, "lowest_empty_level": 1.1, "has_gap": true}}, "structure_in_r²SCAN": {"about": "z is along the line, and y normal to {111}. The atoms nearest to a core are given as element, x, y and z in Å from its middle, and Löwdin charge in e (less the cell's mean). Atoms count as bonded within 1.2 times the crystal's bond.", "cell_ang": [[20.55, -18.88, 0.93], [19.52, 18.88, -0.8], [0.0, 0.0, 7.7]], "one of the two cores": {"period_ang": 7.7, "in_7.70_ang_of_line": {"rings_of_3_4_5_or_7_atoms": {"5": 3}, "atoms_without_their_four_usual_neighbours": {}}, "shortest_and_longest_bonds_ang": {"Si–Si": [2.31, 2.46]}, "least_and_greatest_bond_angle_deg": [90, 126], "least_and_greatest_Voronoi_volume_percent_over_the_crystal's": [-5.0, 8.3], "atoms": ["Si 0.03 0.81 2.13 0.00", "Si 0.08 0.81 4.59 0.00", "Si -1.87 -0.16 5.56 -0.01", "Si 1.96 -0.18 1.15 -0.02", "Si -2.03 -0.18 1.81 -0.01", "Si 2.13 -0.21 4.90 -0.01", "Si -1.70 -2.50 6.00 0.00", "Si -1.73 -2.51 2.17 0.00", "Si 0.08 3.06 5.24 0.00", "Si 1.74 -2.52 0.70 -0.01", "Si -3.01 0.61 7.50 0.01", "Si 0.05 3.07 1.52 -0.01", "Si 1.77 -2.54 4.53 -0.01", "Si 3.09 0.61 6.91 0.01", "Si -3.16 0.60 3.71 0.01", "Si -0.53 -3.25 0.31 0.00", "Si -0.51 -3.26 4.16 0.00", "Si 3.27 0.58 3.00 0.01", "Si -1.01 3.74 7.25 0.01", "Si -1.06 3.91 3.41 0.01", "Si -3.20 2.96 7.43 0.00", "Si -3.20 2.96 3.58 -0.01", "Si 2.87 -3.33 6.47 0.01", "Si 2.89 -3.34 2.61 0.01", "Si 2.26 3.80 1.30 0.00", "Si 2.28 3.81 5.12 0.00", "Si 3.30 2.98 7.03 0.00", "Si 3.34 2.96 3.18 -0.01"]}}, "run_times": ["r²SCAN relaxations of a clean dipole's atoms and cell, in the DFT code, 3 runs (284 to 288 atoms): 336 to 1,331 s each on 16 vCPUs (AMD EPYC).", "r²SCAN band edges of a clean dipole, in the DFT code, 2 runs (288 atoms): 26 to 45 s each on 16 vCPUs (AMD EPYC).", "r²SCAN band edges of a clean dipole, in the DFT code (288 atoms): 20 s on one H100.", "r²SCAN single point of a clean dipole, with a search for lower electronic states, in the DFT code (288 atoms): 223 s on 16 vCPUs (AMD EPYC).", "HSE06 single point of a clean dipole, with a search for lower electronic states, in the DFT code (288 atoms): 28 s on one H200.", "dielectric-dependent r²SCAN hybrid single point of a clean dipole, with a search for lower electronic states, in the DFT code (288 atoms): 47 s on one H200.", "r²SCAN relaxations of the stacking fault alone, in the DFT code (12 atoms): 47 s on 8 vCPUs (AMD EPYC).", "a search for other forms of the cores, with the learned potential PET-MAD, 2 runs (284 to 288 atoms): 311 to 456 s each on 16 vCPUs (AMD EPYC, Intel Xeon).", "r²SCAN single point of the perfect supercell, with a search for lower electronic states, in the DFT code (288 atoms): 178 s on 16 vCPUs (AMD EPYC).", "HSE06 single point of the perfect supercell, with a search for lower electronic states, in the DFT code (288 atoms): 26 s on one H200.", "dielectric-dependent r²SCAN hybrid single point of the perfect supercell, with a search for lower electronic states, in the DFT code (288 atoms): 37 s on one H200."]}